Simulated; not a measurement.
{"property": "segregation of a dopant, solute or vacancy to a planar fault", "host": "Mo", "host_structure": "bcc", "fault": "top of the slip by 1/2[1 1 -1] on (1 1 2)", "guest": "Ca on a site of Mo", "series": ["Guests on sites of Mo at the top of the slip by 1/2[1 1 -1] on (1 1 2) in bcc Mo"], "definition": "A segregation energy is that of the cell with the guest at a site, less that with it at the reference, 11.0 Å from the fault's middle. A negative one means that the fault binds the guest. The crystal has slipped by 0.43 of the vector, where its energy is highest, so a negative one lowers the barrier to slip.", "method": "r²SCAN, with plane waves and PAW, in a fixed periodic cell of 102 sites, in which the faults lie 22 Å apart and the guest 8.9 Å from its images. The learned potential PET-MAD, which knows no charge, relaxed 15 starts, with the guest or its neighbours pushed off each site. r²SCAN relaxed every atom, from each ideal site, keeping each start's symmetry, with each atomic plane's centre held sideways. The plane waves faded out smoothly about a cutoff of 450 eV, with Gaussian smearing of 0.2 eV, and energies are taken to zero width. It was relaxed on 4×4×1 k-points, and its energy is on 7×7×2. The DFT code's search for lower electronic states ran on each final structure, on the coarser mesh, and included magnetic ones. PBEsol and RPBE repeated the main sites as single points on r²SCAN's structures, at 300 and 300 eV. The structures were scaled by 0.993 for PBEsol and 1.008 for RPBE, which brings the pure host to that functional's own volume. There is no spin–orbit coupling, and no vibration or temperature. Neighbours are listed out to 3.33 Å, or to 1.22 times the nearest one's distance if that is more.", "known_errors": "These segregation energies haven't been checked against measurements. Wider or longer cells, or denser k-meshes, moved the energies of ten substitutional solutes in nonmagnetic elemental metals by 0.005 eV (5%) on average, and at most by 0.02. Larger cells weren't tried in compounds. A search with three times the starts and no symmetry changed one of 13 cases drawn at random, none of them an interstitial, by over 0.01 eV. That was Ni in TiN, by 0.06, which can leave its site in several directions. A metal's expansion is an estimate, corrected by the finer mesh's stress and a guessed stiffness, and can differ by 0.05 Å from its relaxed structure's.", "doubts": ["Some of these results are doubtful; see the notes after them."], "segregation_energy_on_the_site_nearest_the_fault's_middle_eV": {"r2SCAN": -1.024, "PBEsol": -0.838, "RPBE": -0.904}, "agreement": "The methods agree on the sign. They span 0.186, or 20% of their mean size.", "sites": [{"height_ang": -0.75, "segregation_energy_eV": {"r2SCAN": -1.024, "PBEsol": -0.838, "RPBE": -0.904}, "r2SCAN": {"without_the_guest": {"neighbours_ang": "2 Mo at 2.701, 3 Mo at 2.724, 2 Mo at 2.729, 1 Mo at 2.857, 3 Mo at 3.147", "bader_charge_e": -0.03}, "neighbours_ang": "2 Mo at 2.803, 1 Mo at 2.847, 2 Mo at 2.886, 1 Mo at 2.892, 2 Mo at 2.984, 2 Mo at 3.221, 1 Mo at 3.272, 1 Mo at 3.362", "move_off_the_site_ang": 0.14, "bader_charge_e": 1.11, "segregation_on_the_coarser_mesh_eV": -1.032}}, {"height_ang": -2.03, "segregation_energy_eV": {"r2SCAN": -0.404, "PBEsol": -0.291, "RPBE": -0.34}, "r2SCAN": {"without_the_guest": {"neighbours_ang": "1 Mo at 2.715, 4 Mo at 2.727, 2 Mo at 2.730, 1 Mo at 2.857, 1 Mo at 3.139, 4 Mo at 3.150", "bader_charge_e": 0.02}, "neighbours_ang": "1 Mo at 2.813, 1 Mo at 2.839, 2 Mo at 2.853, 2 Mo at 2.861, 1 Mo at 2.865, 1 Mo at 2.896, 2 Mo at 3.143, 2 Mo at 3.226, 1 Mo at 3.232, 1 Mo at 3.403", "move_off_the_site_ang": 0.11, "bader_charge_e": 1.08, "segregation_on_the_coarser_mesh_eV": -0.419}}, {"height_ang": -3.32, "segregation_energy_eV": {"r2SCAN": 0.034}, "r2SCAN": {"without_the_guest": {"neighbours_ang": "1 Mo at 2.715, 3 Mo at 2.722, 4 Mo at 2.730, 1 Mo at 3.139, 3 Mo at 3.145, 2 Mo at 3.152", "bader_charge_e": 0.01}, "neighbours_ang": "1 Mo at 2.801, 4 Mo at 2.809, 2 Mo at 2.817, 1 Mo at 2.821, 2 Mo at 3.168, 3 Mo at 3.173, 1 Mo at 3.182", "move_off_the_site_ang": 0.01, "bader_charge_e": 1.05, "segregation_on_the_coarser_mesh_eV": 0.017}}, {"height_ang": -9.74, "segregation_energy_eV": {"r2SCAN": -0.027}, "r2SCAN": {"without_the_guest": {"neighbours_ang": "7 Mo at 2.728, 1 Mo at 2.732, 5 Mo at 3.150, 1 Mo at 3.154", "bader_charge_e": 0.0}, "neighbours_ang": "2 Mo at 2.804, 3 Mo at 2.811, 3 Mo at 2.815, 4 Mo at 3.171, 2 Mo at 3.179", "move_off_the_site_ang": 0.0, "bader_charge_e": 1.05, "segregation_on_the_coarser_mesh_eV": -0.055}}, {"height_ang": -11.03, "role": "the reference", "stands_at_eV": 0.0, "r2SCAN": {"without_the_guest": {"neighbours_ang": "8 Mo at 2.729, 6 Mo at 3.150", "bader_charge_e": 0.0}, "neighbours_ang": "2 Mo at 2.804, 6 Mo at 2.813, 4 Mo at 3.171, 2 Mo at 3.178", "move_off_the_site_ang": 0.0, "bader_charge_e": 1.05}}], "relaxation_volume_at_the_reference_from_the_cell's_pressure_r2SCAN_ang3": 6.0, "clean_fault_r2SCAN": {"energy_mJ_per_m2": 1591, "expansion_along_the_normal_ang": 0.18, "volume_for_each_site_ang3": 15.77}, "perfect_crystal_r2SCAN": {"space_group": "Im-3m (229)", "unstrained_cell_to_which_the_indices_refer": {"a_ang": 3.151, "b_ang": 3.151, "c_ang": 3.151, "alpha": 90.0, "beta": 90.0, "gamma": 90.0}, "bulk_modulus_at_fixed_shape_and_sites_GPa": 272}, "structures_r2SCAN": {"about": "The atoms are those nearest the guest, in Å from it, with z along the fault's normal.", "cell_ang": [[0.0, -8.912, 0.0], [8.186, 4.456, 0.0], [0.646, -2.228, 22.051]], "at_a_height_of_-0.75_ang": ["Ca 0.000 0.000 0.000", "Mo -0.277 2.397 1.425", "Mo -0.282 -2.392 1.434", "Mo 0.652 0.003 2.771", "Mo -0.934 -2.295 -1.478", "Mo -0.935 2.296 -1.480", "Mo 0.921 0.000 -2.741", "Mo -2.979 -0.003 -0.161", "Mo 2.980 0.005 -0.162", "Mo 1.843 -2.212 -1.444", "Mo 1.843 2.216 -1.442", "Mo -1.825 0.002 -2.715", "Mo -2.058 0.002 2.658", "Mo 2.459 -2.249 1.366", "Mo 2.466 2.251 1.369", "Mo -2.965 2.229 1.364", "Mo -2.969 -2.229 1.366", "Mo 3.361 0.000 2.621", "Mo 0.009 4.463 -0.205", "Mo -3.629 2.211 -1.445", "Mo -3.630 -2.209 -1.447", "Mo 3.672 0.002 -2.725", "Mo 0.001 -2.229 -4.005", "Mo 0.002 2.232 -4.006", "Mo -1.179 2.245 3.958", "Mo -1.179 -2.241 3.960", "Mo 1.571 -2.230 3.963", "Mo 1.571 2.232 3.964"], "at_the_reference": ["Ca 0.000 0.000 0.000", "Mo 2.804 0.000 0.004", "Mo -2.804 0.000 -0.004", "Mo 0.921 0.000 -2.655", "Mo -0.921 0.000 2.655", "Mo 0.934 2.300 1.323", "Mo -0.934 -2.300 -1.323", "Mo 0.934 -2.301 1.324", "Mo -0.934 2.301 -1.324", "Mo 1.838 -2.235 -1.297", "Mo -1.838 2.235 1.297", "Mo 1.838 2.235 -1.296", "Mo -1.838 -2.235 1.296", "Mo 1.832 0.000 2.597", "Mo -1.832 0.000 -2.597", "Mo 3.632 -2.226 1.301", "Mo -3.632 2.226 -1.301", "Mo 3.632 2.226 1.302", "Mo -3.632 -2.226 -1.302", "Mo 0.000 -4.456 0.000", "Mo -3.643 0.000 2.582", "Mo 3.643 0.000 -2.582", "Mo -0.002 -2.239 -3.875", "Mo 0.002 2.239 3.875", "Mo -0.001 2.238 -3.875", "Mo 0.001 -2.238 3.875"]}, "notes_on_the_results": {"doubts": ["The two farthest sites differ by 0.027 eV, or 3% of the largest energy near the fault, so the reference is that uncertain."]}, "run_times": ["r²SCAN relaxation of the perfect crystal, in the DFT code (1 atoms): 13 s on 8 vCPUs (AMD EPYC).", "r²SCAN single points of the perfect crystal, in the DFT code, in which at least one calculation stopped for want of memory (17 atoms): 650 s on 8 vCPUs (AMD EPYC).", "r²SCAN relaxations and single points along a slip, in the DFT code, 2 runs (17 atoms): 301 to 2,166 s each on 16 vCPUs (AMD EPYC).", "a search of a guest's sites and forms on the learned potential PET-MAD (102 atoms): 45 s on 16 vCPUs (AMD EPYC).", "r²SCAN runs of the wide cell without a guest, in the DFT code, 2 runs (102 atoms): 523 to 820 s each on 16 vCPUs (AMD EPYC, Intel Xeon).", "r²SCAN relaxation and single point of a guest at one site, in the DFT code, 5 runs (102 atoms): 1,646 to 3,386 s each on 16 vCPUs (AMD EPYC, AMD EPYC 9755, Intel Xeon).", "PBEsol search for the perfect crystal's volume, in the DFT code (1 atoms): 5 s on 8 vCPUs (AMD EPYC).", "PBEsol single points on r²SCAN's structures, in the DFT code, 3 runs (102 atoms): 553 to 1,155 s each on 16 vCPUs (Intel Xeon).", "RPBE search for the perfect crystal's volume, in the DFT code (1 atoms): 6 s on 8 vCPUs (AMD EPYC).", "RPBE single points on r²SCAN's structures, in the DFT code, 3 runs (102 atoms): 625 to 696 s each on 16 vCPUs (Intel Xeon 6975P-C)."]}